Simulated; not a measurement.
{"property": "local vibrational modes of a defect", "host": "hexagonal La₂O₃", "formula": "La2O3", "defect": "Y on a site of La paired with an interstitial O", "symbol": "Y_La–O_i", "charge": "-2", "space_group_of_the_host": "P-3m1", "series": ["Local modes of an interstitial O paired with another defect, in hexagonal La₂O₃", "Local modes of Y_La–O_i in hexagonal La₂O₃, by charge", "Local modes of Y_La–O_i(-2) across hosts"], "method": "Every value is calculated by DFT, and not measured, in the plane-wave PAW program VASP 6.6.1, and is in the meta-GGA r²SCAN unless it's under another method's name. The cell has 70 sites, on the lattice of r²SCAN in our DFT code, with one mean-value k-point, a cutoff of 500 eV and the PAW files La_GW, O_GW_new and Y_sv. Its charge has a uniform background, and its forces no correction for that. Each run began with a rough one in PBEsol, from neutral atoms, whose mismatch in charge can set off a BRMIX warning there. The form and spin that it starts from were the lowest at this charge in HSE06, in a search of many sites, shapes and spins in our DFT code, on an earlier build, in which this charge is stable for some Fermi levels. That leaves out states whose carrier spreads into the host's bands. Such a search misses a lower form in about 4% of cases. r²SCAN relaxed that start, and moved the light atom (O#1) by ±0.02 Å along three axes. The other force constants began as the perfect supercell's in r²SCAN, with guessed springs for new bonds. Those that a local mode needs were then calculated, by further moves along it, until at least 95% of it lay along calculated moves. That analysis is by our own code. To compare methods, the screened hybrid HSE06 and the GGAs PBEsol and RPBE were each set to relax the defect in that cell, and to move it there along the highest of those modes, up to three (only the highest of a degenerate set), allowing for a small change in their shape. All keep that one lattice. Each method's own would change its values. There is no dispersion term, spin–orbit coupling, temperature or zero-point expansion of the lattice.", "lab_check": "For modes of heavier atoms, r²SCAN passed a check against 45 measured lines in semiconductors, with none in an oxide. It found no mode for one. Its harmonic values of the rest were 2.0% off on average and 9% at worst, and its changes between defects in one host were 8% off, with the right sign in 269 of the 270 that were over 3%. HSE06 was about 2% off, and PBEsol and RPBE 3 to 4% too low. Over both H and heavier atoms, 45 isotope shifts were 4.6% off. Most of the measured lines were read in abstracts, reviews and tables, and no mode in a gap of the host's bands was among them.", "known_error": "In 95 defects in oxides, nitrides and other crystals with wide gaps, a cell of about twice this size changed local modes by 0.5% on average and 2.6% at most, but for one that relaxed otherwise. A 2×2×2 k-mesh changed those of about 120 defects by 0.2% on average and 3% at most. Harder PAW files at 950 eV changed 115 defects' modes by 0.5% on average and 7% at most. Moving every atom changed three defects' by at most 0.2%. A mode near a band's edge can count as local in one cell and not in another, and one can be missed if it's weakly localised, above all in a gap, or if it lies mostly on a displaced neighbour. Under 1,000 cm⁻¹ HSE06's values, which come from its forces, are now and then rough. ", "definitions": "A local mode here lies outside the perfect crystal's phonon bands (over 1% above their top, or in a gap and 2.5% clear of them), and has at least 30% of its kinetic energy on the light atoms and their neighbours. The defect's other atoms may have modes of their own, which are given apart, and only where they were calculated and lie over 2% above the bands. The point group is that of the atoms within about 3 Å of the defect, to 0.05 Å. Modes that it makes degenerate are given as one, at their mean, since the cell's shape and its k-points can split them, and can lower the point group too. Wavenumbers are harmonic unless they're called anharmonic, and are for each element's commonest isotope. Whether a mode shows in infrared absorption or Raman scattering isn't calculated. A light atom's force constants and own wavenumbers are with every other atom held, along its three principal axes, and aren't lines of a spectrum. Its quartiles are those of the wavenumbers among which its kinetic energy along that axis is shared once all atoms move. Inside the host's bands these are rough, since they rest mostly on the perfect crystal's force constants, and are no sharp lines. A small v is a vacancy.", "notes": ["In the search r²SCAN preferred a somewhat different structure, so in r²SCAN this one may be metastable."], "structure_in_r²SCAN": {"shape": "One O lies between the sites, with 4 La at 2.25 to 3.14 Å and 4 O at 2.68 to 2.89 Å. One O lies between the sites, with 4 La at 2.31 to 2.44 Å and 4 O at 2.81 to 2.89 Å. One O lies between the sites, with 1 Y at 2.21 Å, 3 La at 2.35 to 2.39 Å and 4 O at 2.72 to 2.87 Å. One Y lies on a 7-fold site of La, with 5 O at 2.19 to 2.39 Å. A 4-fold site of O is empty, 1.50 Å from the O, 3.82 Å from the O and 1.58 Å from the O. A 4-fold site of O is empty, 1.99 Å from the O, 1.21 Å from the O and 4.13 Å from the O. The two empty sites are 2.89 Å apart.", "point_group": "C1", "atoms_Å": {"O#1": "0.000 0.000 0.000", "Y#2": "0.104 0.023 2.208", "La#3": "-1.897 -1.159 -0.753", "La#4": "2.044 -1.045 -0.655", "La#5": "0.230 2.152 -1.019", "O#6": "1.383 0.389 -2.308", "O#7": "-2.293 1.338 0.720", "O#8": "0.205 -2.740 0.625", "O#9": "2.466 1.324 0.647", "O#10": "2.148 -1.246 -4.569", "O#11": "0.048 2.393 -3.488"}, "largest_force_left_eV/Å": 0.008}, "electrons_in_r²SCAN": {"net_spin_μB": 0, "least_gap_within_one_spin_at_the_k_point_eV": 4.0, "energies_of_other_net_spins_above_it_unrelaxed_eV": {"2 μB": 4.02}}, "top_of_the_host's_phonon_bands_in_r²SCAN": "552 cm⁻¹, from the force constants of a perfect cell of 120 sites. Those lack the long-range field of the longest longitudinal optical waves, which may lie higher, or in a gap. Without that field a gap among the optical bands can also close, and a mode in it then isn't listed.", "local_modes": [{"r²SCAN_wavenumber_cm⁻¹": 585, "degeneracy": 1, "lies": "6% above the host's phonon bands", "motion": "It's mostly a motion of other atoms, with under a tenth of its kinetic energy on O#1.", "shares_of_its_kinetic_energy": {"O#6": 0.47, "O#11": 0.16, "O#10": 0.05, "O#1": 0.04}, "moves_for_a_longest_of_1": {"O#1": "-0.25 0.08 0.16", "O#6": "-0.40 0.30 -0.87", "O#8": "-0.07 -0.05 0.03", "O#9": "0.02 0.11 0.08", "O#10": "-0.24 0.20 -0.01", "O#11": "0.40 -0.44 0.01"}, "changes_of_bonds_with_those_moves": {"O#1–Y#2": -0.17, "O#1–La#3": -0.12, "O#1–La#4": 0.3, "O#1–O#6": 0.83, "O#1–O#7": -0.31, "O#1–O#8": 0.11, "O#1–O#9": 0.23}, "isotopes_in_r²SCAN": [{"change": "¹⁸O in place of ¹⁶O at O#1", "wavenumber_cm⁻¹": 584, "shift_cm⁻¹": -1.2}, {"change": "¹⁸O in place of ¹⁶O at O#6", "wavenumber_cm⁻¹": 571, "shift_cm⁻¹": -13.8}], "by_method_cm⁻¹": {"r²SCAN": 585, "HSE06": 594, "PBEsol": 571, "RPBE": 578}, "methods'_range_as_%_of_their_mean": 3.9}], "light_atoms_in_r²SCAN": [{"atom": "O#1", "neighbours_Å": {"Y#2": 2.21, "La#3": 2.348, "La#4": 2.387, "La#5": 2.392, "O#6": 2.718, "O#7": 2.751, "O#8": 2.817, "O#9": 2.872}, "principal_axes": [{"axis": "-0.54 -0.18 0.82", "force_constant_eV/Å²": 11.3, "own_wavenumber_cm⁻¹": 438, "quartiles_cm⁻¹": [370, 410, 510]}, {"axis": "-0.82 -0.08 -0.56", "force_constant_eV/Å²": 9.25, "own_wavenumber_cm⁻¹": 397, "quartiles_cm⁻¹": [320, 390, 490]}, {"axis": "-0.17 0.98 0.10", "force_constant_eV/Å²": 8.13, "own_wavenumber_cm⁻¹": 372, "quartiles_cm⁻¹": [290, 380, 440]}]}], "bonds_by_method_Å": {"O#1–Y#2": {"r²SCAN": 2.21, "HSE06": 2.2, "PBEsol": 2.201, "RPBE": 2.213}}, "host_crystal": {"primitive_cell_Å": ["3.9352 0.0000 0.0000", "-1.9676 3.4080 0.0000", "0.0000 0.0000 6.1270"], "supercell_matrices": {"70 sites": [[2, -1, 0], [-1, -3, -1], [1, 3, -1]]}}, "run_times": ["r²SCAN relaxation, force constants and local modes, in VASP, in the small cell (71 atoms): 11,542 s on 16 vCPUs (AMD EPYC).", "HSE06 relaxation and displacements, in VASP, in the small cell (71 atoms): 9,649 s on 32 vCPUs (AMD EPYC).", "PBEsol relaxation and displacements, in VASP, in the small cell (71 atoms): 3,098 s on 16 vCPUs (AMD EPYC).", "RPBE relaxation and displacements, in VASP, in the small cell (71 atoms): 2,624 s on 16 vCPUs (AMD EPYC).", "r²SCAN single point at another spin, in VASP, in the small cell (71 atoms): 817 s on 16 vCPUs (AMD EPYC)."]}